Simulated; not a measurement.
{"material": "Im-3m W(110) on F-43m ZnSe(110)", "family": "metals on semiconductors and insulators", "design": {"substrate": "ZnSe", "film": "W", "fit": 1}, "method": "One abrupt interface between two stoichiometric slabs in vacuum, at 0 K, with the film strained to the substrate. Indices are on the axes of each space group's standard setting. Each crystal was relaxed beforehand in r²SCAN+rVV10 in VASP. The learned potential PET-MAD ranked its faces and endings, and with D3 chose the arrangement, and but for magnetic metals and some other magnets set the film's thinning and inner displacements and each slab's far face, which DFT holds as they are. r²SCAN+rVV10 in our DFT code (PAW, 480 eV, dipole correction) relaxed up to 6 Å on each side of the interface, and the same atoms of each slab alone, for up to three pairs of endings. The values are those of the pair with the highest work of separation less the cost of its two cuts, which is the potential's less what the bare slabs gain in DFT. Band edges are those of the unstrained bulk crystals in HSE06, plus any spin–orbit shift from r²SCAN in VASP, lined up by the atoms' potentials in each slab's middle, and followed to the interface along any field there.", "check_against_measurements": {"summary": "The barriers were compared with published measurements on 249 pairs, whatever face was measured and with a pair's two barriers related by its measured gap, and were 0.45 eV off for electrons and 0.53 for holes (root mean square), with the largest misses on wide gaps. Their differences between two substrates under one metal beat predicting none, though for electrons only narrowly without the gaps of over 5 eV, but those between two metals on one substrate didn't: they were 0.44 eV off against 0.38, though 70% of those measured at 0.2 eV or more had the right sign. The works were compared with those of 62 pairs, mostly from liquid drops on ceramics or glass and then raised by 28% (the median by which the solid metals' calculated surface energies exceed their liquids' measured surface tensions), and were 0.76 J/m² too high on average, most of all on nitrides, SiC and diamond, and their differences were worse than predicting none (1.04 against 0.54 J/m²). The dipole is unchecked. Where two metals' barriers were calculated to differ by 0.65 eV or more, the measured difference was typically a third of that, so a ranking of metals is the calculation's, and may not hold in real contacts. The 25 electron barriers that were calculated at 0.6 eV or less, with 1.5 eV or more for holes, were 0.5 eV too low on average. About a fifth of the library was added after this comparison: most of its magnets, ordered alloys and semimetals, every crystal of over 24 atoms, and those with Pr, Nd or a noble gas. Eleven electron barriers with those metals, seven of them Cr's, were then 0.77 eV off, or 0.43 without Cr on BN, which was 2.2 eV too low. Three more were stopped unfinished.", "properties": {"electron barrier": {"bar": "missed, with an error in a change of substrate of 0.63 eV, against a bar of 0.40 and 1.31 for predicting no change", "least_change_taken_as_resolved": "0.65 eV"}, "hole barrier": {"bar": "missed, with an error in a change of substrate of 0.80 eV, against a bar of 0.40 and 1.71 for predicting no change", "least_change_taken_as_resolved": "0.8 eV"}}, "failed": {"a barrier's change between two metals on one substrate": "an error of 0.44 eV, against a bar of 0.40 and 0.38 for predicting no change", "work of separation": "an error in a change of 1.04 J/m², against a bar of 0.45 and 0.54 for predicting no change"}}, "warnings": ["Nothing tests how far the two crystals would react in time, or whether this interface could be grown. Other faces, endings or oxygen contents can give very different values."], "caution": "Some of these results are doubtful; see the notes after them.", "substrate": {"formula": "ZnSe", "space_group": "F-43m", "lattice_lengths_A": [5.645, 5.645, 5.645], "face": "(110)", "cells_in_the_ending": 1, "outer_planes_before_relaxing": "ZnSe, ZnSe at 2.0 Å", "on_the_relaxed_bare_face": "each element's outermost atom lies at a depth of 0.0 Å for Se and 0.6 Å for Zn", "hse06_gap_eV": 2.34, "r2scan_rvv10_gap_without_spin_orbit_coupling_eV": 1.87, "spin_orbit_coupling_included": true, "bare_ionisation_energy_eV": 6.18, "bare_electron_affinity_eV": 3.84}, "film": {"formula": "W", "space_group": "Im-3m", "lattice_lengths_A": [3.159, 3.159, 3.159], "face": "(110)", "cells_in_the_ending": 1, "outer_planes_before_relaxing": "W, W at 2.2 Å", "note": "The lattice lengths are the unstrained crystal's, and the bare levels the strained film's.", "bare_work_function_eV": 4.78}, "fit": "6 cells of W(110) on 2 of ZnSe(110), with [1-1-1] along [001], in 45.1 Å² and 76 atoms; the film is strained by +3.2% and +3.2% in the plane and −2.3% along its normal", "values": {"electron_barrier_eV": 0.24, "hole_barrier_eV": 2.1, "work_of_separation_J_per_m2": 2.19, "shortest_distance_across_A": 2.56, "interface_dipole_eV": 0.7}, "standard_errors": {"electron_barrier_eV": 0.2, "hole_barrier_eV": 0.2, "interface_dipole_eV": 0.2}, "definitions": {"electron_barrier_eV": "The substrate's conduction edge less the Fermi level.", "hole_barrier_eV": "The Fermi level less the substrate's valence edge.", "work_of_separation_J_per_m2": "The energy to part the interface into two relaxed slabs, with the film still strained.", "shortest_distance_across_A": "The shortest distance between an atom of the substrate and one of the film.", "interface_dipole_eV": "How far joining raises the film's levels against the substrate's, from where a common vacuum level puts them.", "standard_errors": "Rough allowances for tied endings, a field in a slab, charge in r²SCAN's bands or a semimetal's gap on the k-mesh. They aren't statistical, and leave out the method's own error."}, "search": ["the learned potential PET-MAD, with D3's dispersion, relaxed 32 placings, and has a work of separation of 2.21 J/m² for this one", "ZnSe ends, before relaxing and in one cell of its face, in ZnSe, ZnSe at 2.0 Å"], "other_endings": [], "bonding": "shortest distance across 2.56 Å (W–Zn, the film's atom first); contacts within 1.17 times their covalent radii and 0.7 Å of both atoms' shortest: W–Zn 17.8 per nm² at 2.56–3.18 Å, W–Se 13.3 per nm² at 2.56–2.65 Å", "structure": {"cell_A": [[0.0, 5.645, 0.0], [-7.983, 0.0, 0.0], [0.0, 0.0, 44.8]], "symbols": "Zn Se Zn Se Zn Se Zn Se Zn Se Zn Se Zn Se Zn Se Zn Se Zn Se Zn Se Zn Se Zn Se Zn Se Zn Se Zn Se Zn Se Zn Se Zn Se Zn Se W W W W W W W W W W W W W W W W W W W W W W W W W W W W W W W W W W W W", "substrate_atoms": 40, "positions_from_the_learned_potential_A": [[-2.0, 3.24, 7.5], [-0.0, 4.36, 6.87], [-3.99, 5.63, 8.94], [-2.0, 1.41, 9.04], [-1.99, 2.83, 11.04], [-3.99, 4.25, 10.99], [-3.99, 0.0, 13.0], [-2.0, 1.41, 13.0], [-2.0, 2.82, 15.0], [-3.99, 4.23, 15.0], [-3.99, 0.0, 17.0], [-2.0, 1.41, 17.0], [-2.0, 2.82, 18.99], [-3.99, 4.23, 18.99], [-4.01, 5.63, 20.96], [-2.01, 1.35, 20.96], [-2.08, 2.89, 22.76], [-4.02, 4.34, 23.06], [-2.96, 5.09, 25.14], [-2.42, 1.98, 25.12], [-5.99, 3.24, 7.5], [-3.99, 4.36, 6.87], [-7.98, 5.63, 8.94], [-5.99, 1.41, 9.04], [-5.99, 2.83, 11.04], [-7.98, 4.25, 10.99], [0.0, 0.0, 13.0], [-5.99, 1.41, 13.0], [-5.99, 2.82, 15.0], [0.0, 4.23, 15.0], [0.0, 0.0, 17.0], [-5.99, 1.41, 17.0], [-5.99, 2.82, 18.99], [0.0, 4.23, 18.99], [-7.94, 0.04, 20.93], [-5.96, 1.44, 21.03], [-5.97, 2.79, 23.06], [-0.0, 4.16, 22.86], [-0.23, 4.6, 25.17], [-6.07, 1.4, 25.15], [-2.94, 5.42, 37.93], [-1.61, 0.71, 35.85], [-2.94, 5.42, 33.66], [-1.61, 0.71, 31.48], [-2.94, 5.42, 29.27], [-1.55, 0.65, 27.15], [-5.6, 0.71, 37.93], [-4.27, 1.65, 35.85], [-5.61, 0.71, 33.66], [-4.27, 1.65, 31.47], [-5.6, 0.73, 29.31], [-4.27, 1.62, 27.02], [-0.28, 1.65, 37.93], [-6.93, 2.6, 35.85], [-0.28, 1.65, 33.66], [-6.94, 2.59, 31.49], [-0.28, 1.66, 29.29], [-6.95, 2.7, 27.17], [-2.94, 2.59, 37.93], [-1.61, 3.54, 35.85], [-2.94, 2.59, 33.66], [-1.62, 3.54, 31.47], [-2.93, 2.57, 29.28], [-1.65, 3.51, 27.09], [-5.6, 3.54, 37.93], [-4.27, 4.48, 35.85], [-5.61, 3.54, 33.66], [-4.27, 4.47, 31.49], [-5.6, 3.52, 29.31], [-4.34, 4.44, 27.26], [-0.28, 4.48, 37.93], [-6.93, 5.42, 35.85], [-0.28, 4.48, 33.66], [-6.94, 5.42, 31.48], [-0.28, 4.48, 29.31], [-6.86, 5.46, 27.17]], "relaxed_positions_A": [[-2.0, 3.24, 7.5], [-0.0, 4.36, 6.87], [-3.99, 5.63, 8.94], [-2.0, 1.41, 9.04], [-1.99, 2.83, 11.04], [-3.99, 4.25, 10.99], [-3.99, 0.0, 13.0], [-2.0, 1.41, 13.0], [-2.0, 2.82, 15.0], [-3.99, 4.23, 15.0], [-3.99, 0.0, 17.0], [-2.0, 1.41, 17.0], [-2.0, 2.82, 18.99], [-3.99, 4.23, 18.99], [-4.03, 5.62, 21.0], [-2.02, 1.35, 20.94], [-2.1, 2.9, 22.76], [-4.03, 4.34, 23.08], [-2.88, 5.09, 25.16], [-2.43, 2.0, 25.12], [-5.99, 3.24, 7.5], [-3.99, 4.36, 6.87], [-7.98, 5.63, 8.94], [-5.99, 1.41, 9.04], [-5.99, 2.83, 11.04], [-7.98, 4.25, 10.99], [0.0, 0.0, 13.0], [-5.99, 1.41, 13.0], [-5.99, 2.82, 15.0], [0.0, 4.23, 15.0], [0.0, 0.0, 17.0], [-5.99, 1.41, 17.0], [-5.99, 2.82, 18.99], [0.0, 4.23, 18.99], [-7.94, 0.04, 20.97], [-5.96, 1.44, 21.02], [-5.97, 2.79, 23.09], [-0.01, 4.14, 22.86], [-0.21, 4.54, 25.2], [-6.09, 1.37, 25.14], [-2.93, 5.43, 37.91], [-1.6, 0.73, 35.83], [-2.94, 5.43, 33.64], [-1.61, 0.73, 31.46], [-2.95, 5.44, 29.25], [-1.57, 0.66, 27.15], [-5.59, 0.72, 37.91], [-4.27, 1.67, 35.83], [-5.6, 0.73, 33.64], [-4.26, 1.66, 31.46], [-5.6, 0.74, 29.29], [-4.27, 1.65, 26.99], [-0.27, 1.67, 37.91], [-6.93, 2.61, 35.83], [-0.28, 1.67, 33.64], [-6.93, 2.61, 31.47], [-0.27, 1.68, 29.26], [-6.93, 2.75, 27.13], [-2.93, 2.61, 37.91], [-1.6, 3.55, 35.83], [-2.94, 2.61, 33.64], [-1.61, 3.55, 31.45], [-2.93, 2.59, 29.27], [-1.67, 3.51, 27.11], [-5.59, 3.55, 37.91], [-4.27, 4.49, 35.83], [-5.6, 3.55, 33.64], [-4.27, 4.49, 31.48], [-5.6, 3.52, 29.29], [-4.36, 4.43, 27.22], [-0.27, 4.49, 37.91], [-6.93, 5.43, 35.83], [-0.28, 4.49, 33.64], [-6.92, 5.43, 31.45], [-0.27, 4.5, 29.29], [-6.85, 5.48, 27.16]], "largest_force_eV_per_A": 0.021}, "notes_on_the_results": {"known_limit": "Against measurements of liquid metals on crystals with a gap, this method's works of separation did worse than predicting no change. They are those of ideal, clean faces, and can be many times the measured ones, above all on diamond, SiC and nitrides. Our DFT code often warns that a k-mesh, which is shifted off Γ, lacks the crystal's symmetry. For 107 bulk crystals with that warning, the HSE06 gaps were within 0.1 eV of VASP's. Its effect on the slabs is untested. ", "warnings": ["The Fermi level has reached r²SCAN's own conduction band, whose carriers hold it back, so the barriers are less sure. The edges are read just behind the relaxed atoms.", "The joined cell has rearranged, moving an atom of Zn in ZnSe by 1.3 Å, and another search could end elsewhere.", "The crystals have begun to react or mix, and the values include that. These atoms have lost at least half of their shortest bonds to their own crystal, and are bonded to the other: 1 Zn of ZnSe (from Se to W) and 1 Se of ZnSe (from Zn to W)."]}, "run_times": ["structure search with the learned potential PET-MAD and D3 (76 atoms): 93 s on 16 vCPUs (AMD EPYC).", "r²SCAN+rVV10 potentials and edges of a bulk crystal in our DFT code (2 atoms): 5 s on 16 vCPUs (Intel Xeon).", "HSE06 band edges of a bulk crystal in our DFT code (2 atoms): 6 s on 16 vCPUs (AMD EPYC).", "r²SCAN+rVV10 relaxation of a slab in our DFT code, 3 runs (36 to 76 atoms): 25 to 277 s each on 16 vCPUs (Intel Xeon).", "r²SCAN+rVV10 single point of a slab in our DFT code, 3 runs (36 to 76 atoms): 53 to 218 s each on 16 vCPUs (Intel Xeon)."]}